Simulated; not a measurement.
{"formula": "CsCu2TaS4", "space_group": "Ama2", "property": "orbital make-up of the electronic states", "method": {"name": "r²SCAN+rVV10, with Löwdin's projections of the states", "program": "our DFT code", "known_error": "In our tests on 61 crystals, our DFT code and VASP agreed within 0.05 eV on a centre and 1 point on a share nine times in ten, but another choice of orbitals often changes a share by 10 to 60% of itself, and typically moves a centre by 0.1 eV, or by 0.3 for an early metal's d and 0.7 for a metal's p."}, "notes": ["Our DFT code projects the states on free atoms' orbitals, made orthogonal by Löwdin's method, and our own script averages over energy, so counts and shares are approximate.", "A shell's centre is the mean energy of the middle 80% of its filled states, over all its element's atoms, and its marks are the means around their 10% and 90% points. Its count includes its share of the bonds, so a formally empty shell has one too.", "Energies are from the valence-band top, and states are counted down to −12 eV, or −17 for Cs 5p, Ta 5d and S 3p. A shell may have gaps between its marks, so its centre is a mean and needn't be a level. Weight in a distant band can pull a mark far out, and the centre too.", "The shares of the highest filled and the lowest empty state are means over any states that are degenerate with them. Those within 0.3 eV can differ, since a flatter band nearby can outweigh that state.", "The rest of the states lies in shells that aren't named, such as most elements' outer s, or in no orbital, as between the atoms. Most metals' empty p shells aren't projected on, so their neighbours' counts and shares take in part of that weight.", "The empty d shell of Cs isn't projected on, so the other atoms' shares take in part of that weight.", "These states are calculated without spin–orbit coupling, which would split Cs 5p and Ta 5d.", "The remaining notes are on the crystal's structure and ground state.", "r²SCAN+rVV10 puts Cu's and Ag's filled d levels too high, so such a compound's gap is typically 0.6 to 1.1 eV too narrow, and can close."], "values": {"filled_shells": {"Cs 5p": {"electrons_per_atom": 6.0, "centre_eV": -8.11, "lower_mark_eV": -8.2, "upper_mark_eV": -7.8}, "Cu 3d": {"electrons_per_atom": 9.7, "centre_eV": -2.07, "lower_mark_eV": -3.9, "upper_mark_eV": -0.7}, "Ta 5d": {"electrons_per_atom": 3.9, "centre_eV": null, "lower_mark_eV": null, "upper_mark_eV": -1.3}, "S 3p": {"electrons_per_atom": 4.7, "centre_eV": -3.13, "lower_mark_eV": -5.0, "upper_mark_eV": -0.7}}, "shares_within_0.3_eV_of_the_valence_band_top_percent": {"S 3p": 53, "Cu 3d": 43, "Ta 5d": 2, "the rest": 3}, "shares_within_0.3_eV_of_the_conduction_band_bottom_percent": {"Ta 5d": 50, "S 3p": 28, "Cu 3d": 6, "the rest": 16}, "shares_of_the_highest_filled_state_percent": {"S 3p": 53, "Cu 3d": 42, "Ta 5d": 4, "the rest": 1}, "shares_of_the_lowest_empty_state_percent": {"Ta 5d": 53, "S 3p": 25, "Cu 3d": 7, "the rest": 15}}, "structure": {"cell": {"a": 7.508, "b": 19.026, "c": 5.529}, "sites": [["Cs", "4b", 0.25, 0.1816, 0], ["Cu", "4a", 0, 0, 0.2734], ["Cu", "4b", 0.25, 0.3994, 0.2569], ["Ta", "4b", 0.25, 0.3934, 0.7569], ["S", "4b", 0.25, 0.2997, 0.5006], ["S", "4b", 0.25, 0.4944, 0.5219], ["S", "8c", 0.0034, 0.3982, 0.0019]], "relaxed_in": "r²SCAN+rVV10", "starting_structure": "a guess, made by putting other elements into another crystal's structure, and relaxing or resizing it with learned potentials"}, "ground_state": {"method": "r²SCAN+rVV10", "program": "our DFT code", "energy_above_hull_meV_per_atom": 0, "magnetic_order": "none"}, "notes_on_the_results": {"notes": ["Part of Ta 5d lies far down, among the s bands, which pull its lower mark down to −9.5 eV, and can pull its centre too, which comes out at −3.57 eV, so neither is given as a value.", "The highest energy at which Cs 5p holds most of the states is −8.02 eV, and the next band begins 2.20 eV above that."]}, "run_times": {"this_property": ["Our DFT code, r²SCAN+rVV10 single point with density of states (16 atoms, 100 k-points, 968-point k-mesh for the density of states): 1.8 min on 16 vCPUs (Intel Xeon)."]}}